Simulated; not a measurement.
{"material": "R-3c LaAlO₃(11-20) on Fm-3m GeTe(110)", "family": "junctions of semiconductors and insulators", "design": {"substrate": "GeTe Fm-3m", "film": "LaAlO3", "fit": 1}, "method": "One abrupt interface between two stoichiometric slabs in vacuum, at 0 K, with the film strained to the substrate. Indices are on the axes of each space group's standard setting. Each crystal was relaxed beforehand in r²SCAN+rVV10 in VASP. The learned potential PET-MAD ranked its faces and endings, and with D3 chose the arrangement, and but for magnetic metals and some other magnets set the film's thinning and inner displacements and each slab's far face, which DFT holds as they are. r²SCAN+rVV10 in our DFT code (PAW, 480 eV, dipole correction) relaxed up to 6 Å on each side of the interface, and the same atoms of each slab alone, for up to three pairs of endings. The values are those of the pair with the highest work of separation less the cost of its two cuts, which is the potential's less what the bare slabs gain in DFT. Band edges are those of the unstrained bulk crystals in HSE06, plus any spin–orbit shift from r²SCAN in VASP, lined up by the atoms' potentials in each slab's middle, and followed to the interface along any field there.", "check_against_measurements": {"summary": "The valence offsets were compared with published measurements on 103 pairs, whatever face was measured, and the conduction offsets on 40, many of them derived from measured gaps. They were 0.91 and 0.93 eV off (root mean square). Half of the valence offsets were within 0.38 eV, but 19 missed by over 1 eV, and the worst by 3.9 eV. Sorted afterwards, those with a face that is said to be made neutral by a partly filled plane, or with a warning of a field, did no better than predicting no change, and those with a gap of over 6 eV were about 1.2 eV off. The work and the dipole are unchecked. About a fifth of the library was added after this comparison: most of its magnets, ordered alloys and semimetals, every crystal of over 24 atoms, and those with Pr, Nd or a noble gas.", "properties": {"valence offset": {"bar": "missed, with a mean error in a change of 0.92 eV, against a bar of 0.35 and 1.76 for predicting no change", "least_change_taken_as_resolved": "0.95 eV"}, "conduction offset": {"bar": "missed, with a mean error in a change of 0.70 eV, against a bar of 0.35 and 1.42 for predicting no change", "least_change_taken_as_resolved": "0.95 eV"}}}, "known_limit": "Our DFT code often warns that a k-mesh, which is shifted off Γ, lacks the crystal's symmetry. For 107 bulk crystals with that warning, the HSE06 gaps were within 0.1 eV of VASP's. Its effect on the slabs is untested.", "warnings": ["Spin–orbit coupling may close or invert GeTe's gap, which these edges don't allow for, so they may be out by a few tenths of an eV.", "Nothing tests how far the two crystals would react in time, or whether this interface could be grown. Other faces, endings or oxygen contents can give very different values."], "caution": "Some of these results are doubtful; see the notes after them.", "substrate": {"formula": "GeTe", "space_group": "Fm-3m", "lattice_lengths_A": [5.945, 5.945, 5.945], "face": "(110)", "cells_in_the_ending": 1, "outer_planes_before_relaxing": "GeTe, GeTe at 2.1 Å", "on_the_relaxed_bare_face": "each element's outermost atom lies at a depth of 0.0 Å for Te and 0.3 Å for Ge", "hse06_gap_eV": 0.28, "r2scan_rvv10_gap_without_spin_orbit_coupling_eV": 0.12, "spin_orbit_coupling_included": true, "bare_ionisation_energy_eV": 4.54, "bare_electron_affinity_eV": 4.26}, "film": {"formula": "LaAlO3", "space_group": "R-3c", "lattice_lengths_A": [5.35, 5.35, 13.066], "face": "(11-20)", "cells_in_the_ending": 1, "outer_planes_before_relaxing": "O₂, La₂Al₂O at 1.2 Å, O at 1.4 Å, O₄ at 2.6 Å (the cut goes through a plane of O₄, and leaves it partly filled, with O₂)", "on_the_relaxed_bare_face": "each element's outermost atom lies at a depth of 0.0 Å for O, 0.9 Å for La and 1.1 Å for Al", "note": "The lattice lengths are the unstrained crystal's, and the bare levels the strained film's.", "hse06_gap_eV": 5.24, "r2scan_rvv10_gap_without_spin_orbit_coupling_eV": 4.34, "spin_orbit_coupling_included": true, "bare_ionisation_energy_eV": 7.73, "bare_electron_affinity_eV": 2.49}, "fit": "2 cells of LaAlO₃(11-20) on 3 of GeTe(110), with [2-201] along [1-1-2], in 75.0 Å² and 206 atoms; the film is strained by −3.5% and −3.8% in the plane and +2.1% along its normal", "values": {"valence_offset_eV": -3.25, "conduction_offset_eV": 1.71, "work_of_separation_J_per_m2": 0.59, "shortest_distance_across_A": 1.92, "interface_dipole_eV": -0.06, "alignment": "straddling (type I), with the lower conduction edge in GeTe and the higher valence edge in GeTe"}, "standard_errors": {}, "definitions": {"valence_offset_eV": "The film's valence edge less the substrate's.", "conduction_offset_eV": "The film's conduction edge less the substrate's.", "work_of_separation_J_per_m2": "The energy to part the interface into two relaxed slabs, with the film still strained.", "shortest_distance_across_A": "The shortest distance between an atom of the substrate and one of the film.", "interface_dipole_eV": "How far joining raises the film's levels against the substrate's, from where a common vacuum level puts them."}, "search": ["the learned potential PET-MAD, with D3's dispersion, relaxed 48 placings of 3 pairs of endings, and has a work of separation of 0.66 J/m² for this one", "GeTe ends, before relaxing and in one cell of its face, in GeTe, GeTe at 2.1 Å", "LaAlO₃ ends, before relaxing and in one cell of its face, in O₂, La₂Al₂O at 1.2 Å, O at 1.4 Å, O₄ at 2.6 Å (the cut goes through a plane of O₄, and leaves it partly filled, with O₂)"], "other_endings": ["in the same DFT with LaAlO₃ ending in O₂, La₂Al₂O at 1.4 Å, O at 1.6 Å, O₄ at 2.8 Å (the cut goes through a plane of O₄, and leaves it partly filled, with O₂), which ranks 0.09 J/m² behind: valence offset −3.76 eV, conduction offset +1.20 eV, dipole −0.54 eV and work of separation 0.54 J/m², with a bare ionisation energy of 7.77 eV for LaAlO₃ and O–Ge nearest across (its joined cell's furthest atom, of Ge, moved 0.93 Å)", "in the same DFT with LaAlO₃ ending in O₂, La₂Al₂O at 1.4 Å, O at 1.6 Å, O₄ at 2.8 Å (the cut goes through a plane of O₄, and leaves it partly filled, with O₂), which ranks 0.22 J/m² behind: valence offset −3.82 eV, conduction offset +1.14 eV, dipole −0.73 eV and work of separation 0.47 J/m², with a bare ionisation energy of 7.63 eV for LaAlO₃ and O–Ge nearest across (its joined cell's furthest atom, of O, moved 0.63 Å)"], "bonding": "shortest distance across 1.92 Å (O–Ge, the film's atom first); contacts within 1.17 times their covalent radii and 0.7 Å of both atoms' shortest: O–Ge 1.3 per nm² at 1.92 Å, La–Ge 1.3 per nm² at 3.23 Å, La–Te 5.3 per nm² at 3.30–3.91 Å", "structure": {"cell_A": [[4.204, 5.945, 0.0], [-8.407, 5.945, 0.0], [0.0, 0.0, 56.0]], "symbols": "Ge Te Ge Te Ge Te Ge Te Ge Te Ge Te Ge Te Ge Te Ge Te Ge Te Ge Te Ge Te Ge Te Ge Te Ge Te Ge Te Ge Te Ge Te Ge Te Ge Te Ge Te Ge Te Ge Te Ge Te Ge Te Ge Te Ge Te Ge Te Ge Te Ge Te Ge Te Ge Te Ge Te O O O La La Al Al O O O O O O La La Al Al O O O O O O La La Al Al O O O O O O La La Al Al O O O O O O La La Al Al O O O O O O La La Al Al O O O O O O La La Al Al O O O O O O La La Al Al O O O O O O La La Al Al O O O O O O La La Al Al O O O O O O La La Al Al O O O O O O La La Al Al O O O O O O La La Al Al O O O O O O La La Al Al O O O", "substrate_atoms": 66, "positions_from_the_learned_potential_A": [[-4.2, 6.12, 7.46], [-4.2, 8.83, 7.17], [-2.1, 8.98, 9.05], [-2.1, 5.88, 9.3], [-4.2, 6.14, 11.58], [-4.2, 8.86, 11.5], [-2.1, 8.92, 13.53], [-2.1, 5.94, 13.53], [-4.2, 5.94, 15.63], [-4.2, 8.92, 15.63], [-2.1, 8.92, 17.74], [-2.1, 5.94, 17.74], [-4.2, 5.94, 19.84], [-4.2, 8.92, 19.84], [-2.1, 8.92, 21.94], [-2.1, 5.94, 21.94], [-4.17, 5.77, 23.88], [-4.18, 8.98, 23.96], [-2.08, 8.91, 26.38], [-2.05, 6.07, 26.22], [-4.1, 5.82, 27.94], [-4.2, 9.0, 28.31], [0.0, 0.17, 7.46], [0.0, 2.89, 7.17], [2.11, 3.04, 9.05], [-6.3, 5.88, 9.3], [0.0, 0.19, 11.58], [-0.0, 2.92, 11.5], [-6.31, 8.92, 13.53], [-6.31, 5.94, 13.53], [0.0, 0.0, 15.63], [0.0, 2.97, 15.63], [2.1, 2.97, 17.74], [-6.31, 5.94, 17.74], [0.0, 0.0, 19.84], [0.0, 2.97, 19.84], [2.1, 2.97, 21.94], [-6.31, 5.94, 21.94], [-4.2, 11.71, 23.91], [0.01, 3.06, 24.01], [-6.25, 8.93, 26.28], [-6.27, 6.06, 26.34], [-7.8, 5.68, 28.69], [-0.01, 3.03, 27.97], [0.0, 6.12, 7.46], [0.0, 8.83, 7.17], [-2.1, 3.04, 9.05], [2.1, 5.88, 9.3], [0.0, 6.14, 11.58], [-0.0, 8.86, 11.5], [-2.1, 2.97, 13.53], [2.1, 5.94, 13.53], [0.0, 5.94, 15.63], [-0.0, 8.92, 15.63], [-2.1, 2.97, 17.74], [2.1, 5.94, 17.74], [0.0, 5.94, 19.84], [-0.0, 8.92, 19.84], [-2.1, 2.97, 21.94], [2.1, 5.94, 21.94], [0.15, 5.81, 24.02], [-4.25, 3.03, 23.96], [-2.13, 2.89, 26.21], [2.04, 6.04, 26.22], [0.02, 5.73, 28.07], [-4.2, 3.13, 28.24], [-4.03, 8.26, 48.83], [-4.54, 4.26, 48.83], [-0.08, 7.74, 47.98], [-2.18, 9.23, 47.88], [-4.28, 6.26, 47.78], [-3.41, 3.38, 47.69], [-0.96, 6.16, 47.69], [-2.18, 4.77, 47.77], [-2.19, 7.1, 46.58], [-6.37, 5.42, 46.57], [-4.24, 3.9, 46.19], [-4.33, 8.61, 46.19], [-4.28, 6.26, 45.15], [-2.18, 4.77, 45.02], [-0.08, 7.75, 44.97], [-3.23, 7.74, 45.02], [-5.33, 4.78, 45.02], [-2.18, 9.23, 44.88], [-6.39, 5.63, 43.73], [-2.18, 6.89, 43.73], [-4.28, 8.36, 43.56], [-4.29, 4.15, 43.56], [-0.08, 7.74, 42.46], [-2.18, 9.23, 42.31], [-4.28, 6.26, 42.27], [-3.23, 3.28, 42.29], [-1.13, 6.26, 42.29], [-2.18, 4.77, 42.12], [-2.14, 7.11, 40.96], [-6.42, 5.41, 40.95], [-4.32, 3.93, 40.89], [-4.24, 8.59, 40.89], [-4.28, 6.26, 39.73], [-2.18, 4.77, 39.58], [-0.08, 7.74, 39.54], [-3.23, 7.74, 39.56], [-5.33, 4.77, 39.56], [-2.18, 9.23, 39.39], [-6.35, 5.62, 38.23], [-2.22, 6.9, 38.22], [-4.32, 8.38, 38.16], [-4.24, 4.13, 38.16], [-0.08, 7.74, 37.0], [-2.18, 9.23, 36.85], [-4.28, 6.26, 36.81], [-3.23, 3.28, 36.83], [-1.13, 6.26, 36.83], [-2.18, 4.77, 36.66], [-2.18, 7.14, 35.55], [-6.4, 5.38, 35.52], [-4.28, 3.91, 35.36], [-4.27, 8.61, 35.36], [-4.29, 6.26, 34.27], [-2.18, 4.77, 34.16], [-0.08, 7.73, 34.09], [-3.23, 7.74, 34.07], [-5.32, 4.77, 34.06], [-2.17, 9.23, 33.89], [-6.38, 5.64, 32.85], [-2.16, 6.83, 32.93], [-4.23, 8.34, 32.45], [-4.31, 4.19, 32.45], [-0.09, 7.73, 31.48], [-2.17, 9.22, 31.27], [-4.27, 6.28, 31.08], [-7.33, 6.23, 31.49], [-1.27, 6.31, 31.47], [-6.4, 7.74, 31.17], [-2.35, 7.19, 30.31], [-6.44, 5.42, 30.04], [0.18, 5.29, 48.83], [-0.34, 1.28, 48.83], [-4.28, 10.72, 47.98], [2.02, 6.26, 47.88], [-0.08, 3.29, 47.78], [-7.61, 6.36, 47.69], [-5.16, 9.13, 47.69], [-6.39, 7.75, 47.77], [2.01, 4.13, 46.58], [-2.17, 2.45, 46.57], [-0.04, 0.93, 46.19], [-0.12, 5.64, 46.19], [-0.08, 3.28, 45.15], [-6.38, 7.74, 45.02], [-4.28, 10.72, 44.97], [0.97, 4.77, 45.02], [-1.13, 1.8, 45.02], [2.02, 6.26, 44.88], [-2.18, 2.66, 43.73], [2.03, 3.91, 43.73], [-0.07, 5.39, 43.56], [-0.08, 1.18, 43.56], [-4.28, 10.72, 42.46], [2.03, 6.26, 42.31], [-0.08, 3.28, 42.27], [-7.43, 6.26, 42.29], [-5.33, 9.23, 42.29], [-6.38, 7.74, 42.12], [2.06, 4.13, 40.96], [-2.22, 2.44, 40.95], [-0.12, 0.95, 40.89], [-0.04, 5.62, 40.89], [-0.08, 3.28, 39.73], [-6.38, 7.74, 39.58], [-4.28, 10.72, 39.54], [0.97, 4.77, 39.56], [-1.13, 1.8, 39.56], [2.02, 6.26, 39.39], [-2.14, 2.65, 38.23], [1.99, 3.92, 38.22], [-0.12, 5.41, 38.16], [-0.04, 1.16, 38.16], [-4.28, 10.72, 37.0], [2.03, 6.26, 36.85], [-0.08, 3.28, 36.81], [-7.43, 6.26, 36.83], [-5.33, 9.23, 36.83], [-6.38, 7.74, 36.66], [2.03, 4.15, 35.55], [-2.18, 2.41, 35.56], [-0.08, 0.94, 35.4], [-0.08, 5.63, 35.4], [-0.07, 3.28, 34.27], [-6.38, 7.74, 34.15], [-4.28, 10.72, 34.1], [0.98, 4.76, 34.11], [-1.14, 1.81, 34.11], [2.03, 6.25, 33.97], [-2.24, 2.7, 32.96], [2.09, 3.87, 32.95], [-0.05, 5.38, 32.57], [-0.09, 1.18, 32.6], [-4.28, 10.73, 31.47], [2.02, 6.26, 31.38], [-0.08, 3.29, 31.23], [-3.07, 3.2, 31.43], [-5.48, 9.31, 31.42], [-2.15, 4.76, 31.14], [1.82, 4.28, 30.31], [-1.96, 2.27, 30.34]], "relaxed_positions_A": [[-4.2, 6.12, 7.46], [-4.2, 8.83, 7.17], [-2.1, 8.98, 9.05], [-2.1, 5.88, 9.3], [-4.2, 6.14, 11.58], [-4.2, 8.86, 11.5], [-2.1, 8.92, 13.53], [-2.1, 5.94, 13.53], [-4.2, 5.94, 15.63], [-4.2, 8.92, 15.63], [-2.1, 8.92, 17.74], [-2.1, 5.94, 17.74], [-4.2, 5.94, 19.84], [-4.2, 8.92, 19.84], [-2.1, 8.92, 21.94], [-2.1, 5.94, 21.94], [-4.15, 5.74, 23.86], [-4.19, 8.95, 23.97], [-2.1, 8.88, 26.45], [-2.06, 6.04, 26.18], [-4.09, 5.77, 27.92], [-4.22, 8.97, 28.31], [0.0, 0.17, 7.46], [0.0, 2.89, 7.17], [2.11, 3.04, 9.05], [-6.3, 5.88, 9.3], [0.0, 0.19, 11.58], [-0.0, 2.92, 11.5], [-6.31, 8.92, 13.53], [-6.31, 5.94, 13.53], [0.0, 0.0, 15.63], [0.0, 2.97, 15.63], [2.1, 2.97, 17.74], [-6.31, 5.94, 17.74], [0.0, 0.0, 19.84], [0.0, 2.97, 19.84], [2.1, 2.97, 21.94], [-6.31, 5.94, 21.94], [-4.19, 11.68, 23.9], [-0.01, 3.0, 23.99], [-6.23, 8.9, 26.28], [-6.28, 6.03, 26.33], [-7.77, 5.66, 28.7], [-0.01, 3.0, 27.94], [0.0, 6.12, 7.46], [0.0, 8.83, 7.17], [-2.1, 3.04, 9.05], [2.1, 5.88, 9.3], [0.0, 6.14, 11.58], [-0.0, 8.86, 11.5], [-2.1, 2.97, 13.53], [2.1, 5.94, 13.53], [0.0, 5.94, 15.63], [0.0, 8.92, 15.63], [-2.1, 2.97, 17.74], [2.1, 5.94, 17.74], [0.0, 5.94, 19.84], [0.0, 8.92, 19.84], [-2.1, 2.97, 21.94], [2.1, 5.94, 21.94], [0.16, 5.77, 24.01], [-4.25, 3.0, 23.95], [-2.12, 2.86, 26.21], [2.05, 6.01, 26.21], [0.02, 5.7, 28.04], [-4.2, 3.1, 28.27], [-4.03, 8.24, 48.85], [-4.54, 4.23, 48.85], [-0.08, 7.72, 48.0], [-2.18, 9.21, 47.9], [-4.28, 6.24, 47.8], [-3.41, 3.36, 47.71], [-0.96, 6.14, 47.71], [-2.18, 4.75, 47.79], [-2.19, 7.08, 46.6], [-6.37, 5.4, 46.6], [-4.24, 3.88, 46.21], [-4.33, 8.59, 46.21], [-4.28, 6.23, 45.17], [-2.18, 4.75, 45.05], [-0.08, 7.72, 44.99], [-3.23, 7.72, 45.04], [-5.33, 4.75, 45.04], [-2.18, 9.21, 44.9], [-6.39, 5.61, 43.75], [-2.18, 6.86, 43.75], [-4.28, 8.34, 43.59], [-4.29, 4.13, 43.58], [-0.08, 7.72, 42.48], [-2.18, 9.21, 42.33], [-4.28, 6.23, 42.29], [-3.23, 3.26, 42.31], [-1.13, 6.23, 42.31], [-2.18, 4.75, 42.14], [-2.14, 7.08, 40.98], [-6.42, 5.39, 40.98], [-4.32, 3.9, 40.91], [-4.24, 8.57, 40.91], [-4.28, 6.23, 39.75], [-2.18, 4.75, 39.6], [-0.08, 7.72, 39.56], [-3.23, 7.72, 39.58], [-5.33, 4.75, 39.58], [-2.18, 9.21, 39.41], [-6.35, 5.6, 38.25], [-2.22, 6.87, 38.25], [-4.32, 8.36, 38.18], [-4.24, 4.11, 38.18], [-0.08, 7.72, 37.02], [-2.18, 9.21, 36.87], [-4.28, 6.23, 36.83], [-3.23, 3.26, 36.85], [-1.13, 6.23, 36.85], [-2.18, 4.75, 36.68], [-2.18, 7.12, 35.57], [-6.4, 5.36, 35.54], [-4.29, 3.88, 35.38], [-4.28, 8.59, 35.37], [-4.29, 6.24, 34.28], [-2.18, 4.75, 34.15], [-0.08, 7.71, 34.1], [-3.23, 7.72, 34.09], [-5.33, 4.75, 34.07], [-2.18, 9.21, 33.89], [-6.37, 5.62, 32.85], [-2.15, 6.82, 32.94], [-4.24, 8.31, 32.47], [-4.3, 4.15, 32.47], [-0.08, 7.7, 31.49], [-2.17, 9.19, 31.28], [-4.28, 6.25, 31.11], [-7.33, 6.2, 31.49], [-1.27, 6.3, 31.47], [-6.4, 7.72, 31.18], [-2.36, 7.17, 30.32], [-6.42, 5.39, 30.04], [0.18, 5.26, 48.85], [-0.34, 1.26, 48.85], [-4.28, 10.69, 48.0], [2.02, 6.24, 47.9], [-0.08, 3.27, 47.8], [-7.61, 6.33, 47.71], [-5.16, 9.11, 47.71], [-6.39, 7.72, 47.79], [2.01, 4.1, 46.6], [-2.17, 2.43, 46.6], [-0.04, 0.91, 46.21], [-0.12, 5.62, 46.21], [-0.08, 3.26, 45.17], [-6.38, 7.72, 45.05], [-4.28, 10.69, 44.99], [0.97, 4.74, 45.04], [-1.13, 1.78, 45.04], [2.02, 6.24, 44.9], [-2.18, 2.64, 43.75], [2.03, 3.89, 43.75], [-0.07, 5.37, 43.59], [-0.08, 1.16, 43.58], [-4.28, 10.69, 42.48], [2.03, 6.23, 42.33], [-0.08, 3.26, 42.29], [-7.43, 6.23, 42.31], [-5.33, 9.21, 42.31], [-6.38, 7.72, 42.14], [2.06, 4.11, 40.98], [-2.22, 2.41, 40.98], [-0.12, 0.93, 40.91], [-0.04, 5.6, 40.91], [-0.08, 3.26, 39.75], [-6.38, 7.72, 39.6], [-4.28, 10.69, 39.56], [0.97, 4.75, 39.58], [-1.13, 1.78, 39.58], [2.02, 6.23, 39.41], [-2.14, 2.63, 38.25], [1.99, 3.9, 38.25], [-0.12, 5.39, 38.18], [-0.04, 1.14, 38.18], [-4.28, 10.69, 37.02], [2.03, 6.23, 36.87], [-0.08, 3.26, 36.83], [-7.43, 6.23, 36.85], [-5.33, 9.21, 36.85], [-6.38, 7.72, 36.68], [2.03, 4.14, 35.57], [-2.18, 2.39, 35.58], [-0.08, 0.91, 35.4], [-0.08, 5.61, 35.4], [-0.07, 3.26, 34.28], [-6.38, 7.72, 34.15], [-4.28, 10.7, 34.1], [0.98, 4.74, 34.11], [-1.14, 1.78, 34.12], [2.02, 6.23, 33.96], [-2.23, 2.67, 32.96], [2.08, 3.85, 32.95], [-0.06, 5.36, 32.57], [-0.1, 1.16, 32.59], [-4.27, 10.7, 31.48], [2.01, 6.23, 31.36], [-0.08, 3.27, 31.23], [-3.08, 3.17, 31.43], [-5.48, 9.29, 31.42], [-2.16, 4.74, 31.15], [1.82, 4.25, 30.31], [-1.96, 2.26, 30.34]], "largest_force_eV_per_A": 0.013}, "notes_on_the_results": {"warnings": ["In the slab of LaAlO₃, the elements' potentials have shifted from the bulk's by amounts that differ by 0.38 eV, and their mean places its edges.", "LaAlO₃'s bare levels, and so the dipole, are those of its partly filled plane, and may be far from a real surface's. So may the line-up, where the crystals hardly bond."]}, "run_times": ["structure search with the learned potential PET-MAD and D3 (206 atoms): 789 s on 16 vCPUs (AMD EPYC).", "r²SCAN+rVV10 potentials and edges of a bulk crystal in our DFT code, 2 runs (2 to 10 atoms): 3 to 9 s each on 16 vCPUs (AMD EPYC, Intel Xeon).", "HSE06 band edges of a bulk crystal in our DFT code, 2 runs (2 to 10 atoms): 5 to 6 s each on 16 vCPUs (AMD EPYC).", "r²SCAN+rVV10 relaxation of a slab in our DFT code, 7 runs (66 to 206 atoms): 67 to 3,711 s each on 16 vCPUs (Intel Xeon).", "r²SCAN+rVV10 single point of a slab in our DFT code, 7 runs (66 to 206 atoms): 51 to 954 s each on 16 vCPUs (AMD EPYC, Intel Xeon)."]}